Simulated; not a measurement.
{"material": "Cmcm NiB(111) on F-43m ZnS(110)", "family": "metals on semiconductors and insulators", "design": {"substrate": "ZnS", "film": "NiB", "fit": 1}, "method": "One abrupt interface between two stoichiometric slabs in vacuum, at 0 K, with the film strained to the substrate. Indices are on the axes of each space group's standard setting. Each crystal was relaxed beforehand in r²SCAN+rVV10 in VASP. The learned potential PET-MAD ranked its faces and endings, and with D3 chose the arrangement, and but for magnetic metals and some other magnets set the film's thinning and inner displacements and each slab's far face, which DFT holds as they are. r²SCAN+rVV10 in our DFT code (PAW, 480 eV, dipole correction) relaxed up to 6 Å on each side of the interface, and the same atoms of each slab alone, for up to three pairs of endings. The values are those of the pair with the highest work of separation less the cost of its two cuts, which is the potential's less what the bare slabs gain in DFT. Band edges are those of the unstrained bulk crystals in HSE06, plus any spin–orbit shift from r²SCAN in VASP, lined up by the atoms' potentials in each slab's middle, and followed to the interface along any field there.", "check_against_measurements": {"summary": "The barriers were compared with published measurements on 249 pairs, whatever face was measured and with a pair's two barriers related by its measured gap, and were 0.45 eV off for electrons and 0.53 for holes (root mean square), with the largest misses on wide gaps. Their differences between two substrates under one metal beat predicting none, though for electrons only narrowly without the gaps of over 5 eV, but those between two metals on one substrate didn't: they were 0.44 eV off against 0.38, though 70% of those measured at 0.2 eV or more had the right sign. The works were compared with those of 62 pairs, mostly from liquid drops on ceramics or glass and then raised by 28% (the median by which the solid metals' calculated surface energies exceed their liquids' measured surface tensions), and were 0.76 J/m² too high on average, most of all on nitrides, SiC and diamond, and their differences were worse than predicting none (1.04 against 0.54 J/m²). The dipole is unchecked. Where two metals' barriers were calculated to differ by 0.65 eV or more, the measured difference was typically a third of that, so a ranking of metals is the calculation's, and may not hold in real contacts. The 25 electron barriers that were calculated at 0.6 eV or less, with 1.5 eV or more for holes, were 0.5 eV too low on average. About a fifth of the library was added after this comparison: most of its magnets, ordered alloys and semimetals, every crystal of over 24 atoms, and those with Pr, Nd or a noble gas. Eleven electron barriers with those metals, seven of them Cr's, were then 0.77 eV off, or 0.43 without Cr on BN, which was 2.2 eV too low. Three more were stopped unfinished.", "properties": {"electron barrier": {"bar": "missed, with an error in a change of substrate of 0.63 eV, against a bar of 0.40 and 1.31 for predicting no change", "least_change_taken_as_resolved": "0.65 eV"}, "hole barrier": {"bar": "missed, with an error in a change of substrate of 0.80 eV, against a bar of 0.40 and 1.71 for predicting no change", "least_change_taken_as_resolved": "0.8 eV"}}, "failed": {"a barrier's change between two metals on one substrate": "an error of 0.44 eV, against a bar of 0.40 and 0.38 for predicting no change", "work of separation": "an error in a change of 1.04 J/m², against a bar of 0.45 and 0.54 for predicting no change"}}, "known_limit": "Against measurements of liquid metals on crystals with a gap, this method's works of separation did worse than predicting no change. They are those of ideal, clean faces, and can be many times the measured ones, above all on diamond, SiC and nitrides. Our DFT code often warns that a k-mesh, which is shifted off Γ, lacks the crystal's symmetry. For 107 bulk crystals with that warning, the HSE06 gaps were within 0.1 eV of VASP's. Its effect on the slabs is untested.", "warnings": ["Nothing tests how far the two crystals would react in time, or whether this interface could be grown. Other faces, endings or oxygen contents can give very different values."], "substrate": {"formula": "ZnS", "space_group": "F-43m", "lattice_lengths_A": [5.37, 5.37, 5.37], "face": "(110)", "cells_in_the_ending": 1, "outer_planes_before_relaxing": "ZnS, ZnS at 1.9 Å", "on_the_relaxed_bare_face": "each element's outermost atom lies at a depth of 0.0 Å for S and 0.6 Å for Zn", "hse06_gap_eV": 3.4, "r2scan_rvv10_gap_without_spin_orbit_coupling_eV": 2.7, "spin_orbit_coupling_included": true, "bare_ionisation_energy_eV": 6.79, "bare_electron_affinity_eV": 3.39}, "film": {"formula": "NiB", "space_group": "Cmcm", "lattice_lengths_A": [2.908, 7.304, 2.959], "face": "(111)", "cells_in_the_ending": 1, "outer_planes_before_relaxing": "NiB, NiB at 0.6 Å, NiB at 2.1 Å, NiB at 2.6 Å", "on_the_relaxed_bare_face": "each element's outermost atom lies at a depth of 0.0 Å for B and 0.2 Å for Ni", "note": "The lattice lengths are the unstrained crystal's, and the bare levels the strained film's.", "bare_work_function_eV": 5.3}, "fit": "4 cells of NiB(111) on 3 of ZnS(110), with [1-10] along [1-10], in 61.2 Å² and 156 atoms; the film is strained by +0.8% and −3.7% in the plane and +1.7% along its normal", "values": {"electron_barrier_eV": 1.45, "hole_barrier_eV": 1.96, "work_of_separation_J_per_m2": 0.84, "shortest_distance_across_A": 1.93, "interface_dipole_eV": 0.47}, "standard_errors": {}, "definitions": {"electron_barrier_eV": "The substrate's conduction edge less the Fermi level.", "hole_barrier_eV": "The Fermi level less the substrate's valence edge.", "work_of_separation_J_per_m2": "The energy to part the interface into two relaxed slabs, with the film still strained.", "shortest_distance_across_A": "The shortest distance between an atom of the substrate and one of the film.", "interface_dipole_eV": "How far joining raises the film's levels against the substrate's, from where a common vacuum level puts them."}, "search": ["the learned potential PET-MAD, with D3's dispersion, relaxed 32 placings, and has a work of separation of 0.90 J/m² for this one", "ZnS ends, before relaxing and in one cell of its face, in ZnS, ZnS at 1.9 Å", "NiB ends, before relaxing and in one cell of its face, in NiB, NiB at 0.6 Å, NiB at 2.1 Å, NiB at 2.6 Å"], "other_endings": [], "bonding": "shortest distance across 1.93 Å (B–S, the film's atom first); contacts within 1.17 times their covalent radii and 0.7 Å of both atoms' shortest: B–S 3.3 per nm² at 1.93–1.95 Å, B–Zn 3.3 per nm² at 2.14–2.30 Å, Ni–S 3.3 per nm² at 2.32–2.42 Å, Ni–Zn 6.5 per nm² at 2.52–2.71 Å", "structure": {"cell_A": [[3.798, 0.0, 0.0], [0.0, 16.111, 0.0], [0.0, 0.0, 43.2]], "symbols": "Zn S Zn S Zn S Zn S Zn S Zn S Zn S Zn S Zn S Zn S Zn S Zn S Zn S Zn S Zn S Zn S Zn S Zn S Zn S Zn S Zn S Zn S Zn S Zn S Zn S Zn S Zn S Zn S Zn S Zn S B Ni Ni B B Ni Ni B B Ni Ni B B Ni Ni B B Ni Ni B B Ni Ni B B Ni Ni B B Ni Ni B B Ni Ni B B Ni Ni B B Ni Ni B B Ni Ni B B Ni Ni B B Ni Ni B B Ni Ni B B Ni Ni B B Ni Ni B B Ni Ni B B Ni Ni B B Ni Ni B B Ni Ni B B Ni Ni B B Ni Ni B B Ni Ni B", "substrate_atoms": 60, "positions_from_the_learned_potential_A": [[1.9, 3.07, 7.25], [3.8, 4.12, 6.69], [0.0, 16.11, 8.63], [1.9, 1.34, 8.73], [1.9, 2.7, 10.63], [0.0, 4.05, 10.58], [3.8, 5.37, 12.5], [1.9, 1.34, 12.5], [1.9, 2.69, 14.4], [3.8, 4.03, 14.4], [0.0, 0.0, 16.3], [1.9, 1.34, 16.3], [1.9, 2.69, 18.2], [0.0, 4.03, 18.2], [3.78, 0.02, 20.09], [1.88, 1.38, 20.12], [1.78, 2.78, 22.0], [3.69, 4.13, 22.11], [3.45, 16.07, 23.78], [1.56, 1.31, 23.71], [1.9, 8.44, 7.25], [3.8, 9.49, 6.69], [0.0, 5.37, 8.63], [1.9, 6.71, 8.73], [1.9, 8.07, 10.63], [0.0, 9.42, 10.58], [3.8, 10.74, 12.5], [1.9, 6.71, 12.5], [1.9, 8.06, 14.4], [3.8, 9.4, 14.4], [0.0, 5.37, 16.3], [1.9, 6.71, 16.3], [1.9, 8.06, 18.2], [0.0, 9.4, 18.2], [0.0, 5.34, 20.12], [1.91, 6.66, 20.06], [2.04, 8.05, 21.86], [0.14, 9.31, 21.96], [3.72, 5.26, 24.12], [1.85, 6.84, 23.89], [1.9, 13.81, 7.25], [3.8, 14.86, 6.69], [0.0, 10.74, 8.63], [1.9, 12.08, 8.73], [1.9, 13.44, 10.63], [0.0, 14.79, 10.58], [3.8, 16.11, 12.5], [1.9, 12.08, 12.5], [1.9, 13.43, 14.4], [3.8, 14.77, 14.4], [0.0, 10.74, 16.3], [1.9, 12.08, 16.3], [1.9, 13.43, 18.2], [0.0, 14.77, 18.2], [0.01, 10.73, 20.1], [1.9, 12.06, 20.08], [1.86, 13.42, 21.95], [3.75, 14.72, 21.95], [0.37, 10.4, 23.99], [2.22, 11.81, 23.61], [1.5, 8.1, 36.51], [1.52, 10.18, 36.34], [3.44, 8.58, 36.01], [2.47, 6.73, 36.03], [2.54, 9.91, 34.6], [1.56, 8.02, 34.36], [0.64, 10.43, 33.96], [3.47, 8.57, 33.83], [2.58, 7.71, 32.54], [2.55, 9.87, 32.39], [0.7, 8.24, 31.97], [0.66, 10.4, 31.8], [3.57, 9.53, 30.53], [2.59, 7.67, 30.36], [1.68, 10.07, 29.94], [0.71, 8.21, 29.77], [3.6, 7.36, 28.5], [3.57, 9.51, 28.36], [1.72, 7.91, 27.94], [1.64, 10.03, 27.67], [0.81, 9.2, 26.13], [3.64, 7.4, 26.38], [2.72, 9.8, 25.97], [1.82, 7.88, 25.54], [2.45, 12.13, 36.51], [2.47, 14.21, 36.34], [0.59, 12.61, 36.01], [3.42, 10.76, 36.03], [3.49, 13.94, 34.6], [2.51, 12.05, 34.36], [1.58, 14.46, 33.96], [0.62, 12.6, 33.83], [3.53, 11.74, 32.54], [3.5, 13.89, 32.39], [1.64, 12.27, 31.97], [1.61, 14.43, 31.8], [0.72, 13.56, 30.53], [3.54, 11.7, 30.36], [2.63, 14.09, 29.96], [1.66, 12.21, 29.78], [0.74, 11.34, 28.5], [0.74, 13.49, 28.39], [2.64, 11.88, 27.94], [2.64, 14.02, 27.78], [1.74, 13.21, 26.4], [0.74, 11.42, 26.31], [3.65, 13.81, 26.01], [2.65, 11.99, 25.48], [3.4, 0.04, 36.51], [3.42, 2.12, 36.34], [1.54, 0.52, 36.01], [0.57, 14.79, 36.03], [0.64, 1.86, 34.6], [3.46, 16.07, 34.36], [2.53, 2.38, 33.96], [1.57, 0.52, 33.83], [0.68, 15.76, 32.54], [0.65, 1.81, 32.39], [2.59, 0.18, 31.97], [2.56, 2.35, 31.8], [1.67, 1.48, 30.53], [0.69, 15.72, 30.36], [3.59, 2.01, 29.93], [2.6, 0.15, 29.8], [1.71, 15.38, 28.54], [1.72, 1.45, 28.33], [3.63, 15.92, 28.01], [3.64, 1.99, 27.71], [2.74, 1.11, 26.44], [1.73, 15.36, 26.44], [0.87, 1.71, 25.89], [3.66, 15.83, 25.93], [0.55, 4.07, 36.51], [0.57, 6.15, 36.34], [2.49, 4.55, 36.01], [1.52, 2.71, 36.03], [1.59, 5.88, 34.6], [0.61, 3.99, 34.36], [3.48, 6.4, 33.96], [2.52, 4.54, 33.83], [1.63, 3.68, 32.54], [1.6, 5.84, 32.39], [3.54, 4.21, 31.97], [3.51, 6.38, 31.8], [2.62, 5.5, 30.53], [1.64, 3.64, 30.36], [0.74, 6.05, 29.94], [3.55, 4.18, 29.79], [2.67, 3.31, 28.51], [2.65, 5.5, 28.37], [0.79, 3.88, 27.97], [0.76, 6.03, 27.74], [3.66, 5.15, 26.42], [2.71, 3.32, 26.37], [1.79, 5.71, 26.0], [0.84, 3.79, 25.85]], "relaxed_positions_A": [[1.9, 3.07, 7.25], [3.8, 4.12, 6.69], [0.0, 16.11, 8.63], [1.9, 1.34, 8.73], [1.9, 2.7, 10.63], [0.0, 4.05, 10.58], [3.8, 5.37, 12.5], [1.9, 1.34, 12.5], [1.9, 2.69, 14.4], [3.8, 4.03, 14.4], [0.0, 0.0, 16.3], [1.9, 1.34, 16.3], [1.9, 2.69, 18.2], [0.0, 4.03, 18.2], [3.79, 0.05, 20.09], [1.89, 1.4, 20.12], [1.79, 2.79, 22.02], [3.69, 4.14, 22.11], [3.54, 16.06, 23.79], [1.62, 1.32, 23.73], [1.9, 8.44, 7.25], [3.8, 9.49, 6.69], [0.0, 5.37, 8.63], [1.9, 6.71, 8.73], [1.9, 8.07, 10.63], [0.0, 9.42, 10.58], [3.8, 10.74, 12.5], [1.9, 6.71, 12.5], [1.9, 8.06, 14.4], [3.8, 9.4, 14.4], [0.0, 5.37, 16.3], [1.9, 6.71, 16.3], [1.9, 8.06, 18.2], [0.0, 9.4, 18.2], [0.0, 5.34, 20.12], [1.91, 6.66, 20.05], [2.04, 8.06, 21.85], [0.14, 9.32, 21.96], [3.72, 5.32, 24.13], [1.84, 6.86, 23.88], [1.9, 13.81, 7.25], [3.8, 14.86, 6.69], [0.0, 10.74, 8.63], [1.9, 12.08, 8.73], [1.9, 13.44, 10.63], [0.0, 14.79, 10.58], [3.8, 16.11, 12.5], [1.9, 12.08, 12.5], [1.9, 13.43, 14.4], [3.8, 14.77, 14.4], [0.0, 10.74, 16.3], [1.9, 12.08, 16.3], [1.9, 13.43, 18.2], [0.0, 14.77, 18.2], [0.01, 10.74, 20.11], [1.91, 12.06, 20.07], [1.87, 13.44, 21.94], [3.77, 14.74, 21.93], [0.35, 10.45, 24.0], [2.22, 11.84, 23.59], [1.5, 8.09, 36.54], [1.51, 10.17, 36.36], [3.43, 8.57, 36.03], [2.47, 6.73, 36.05], [2.54, 9.9, 34.63], [1.56, 8.01, 34.39], [0.63, 10.43, 33.98], [3.47, 8.57, 33.86], [2.57, 7.7, 32.57], [2.55, 9.86, 32.41], [0.69, 8.23, 31.99], [0.66, 10.4, 31.83], [3.57, 9.53, 30.55], [2.59, 7.66, 30.38], [1.68, 10.05, 29.95], [0.71, 8.2, 29.8], [3.6, 7.35, 28.53], [3.56, 9.49, 28.36], [1.72, 7.88, 27.96], [1.63, 10.01, 27.67], [0.81, 9.2, 26.13], [3.62, 7.41, 26.42], [2.72, 9.78, 25.97], [1.79, 7.87, 25.55], [2.44, 12.12, 36.54], [2.46, 14.2, 36.36], [0.59, 12.6, 36.03], [3.42, 10.76, 36.05], [3.49, 13.93, 34.63], [2.51, 12.04, 34.39], [1.58, 14.45, 33.98], [0.62, 12.59, 33.86], [3.52, 11.73, 32.57], [3.5, 13.89, 32.41], [1.64, 12.26, 31.99], [1.61, 14.43, 31.83], [0.72, 13.55, 30.55], [3.53, 11.69, 30.38], [2.64, 14.07, 29.97], [1.66, 12.21, 29.79], [0.74, 11.32, 28.51], [0.72, 13.49, 28.39], [2.64, 11.86, 27.96], [2.63, 14.0, 27.78], [1.73, 13.2, 26.42], [0.73, 11.4, 26.31], [3.63, 13.78, 26.03], [2.6, 11.98, 25.47], [3.39, 0.04, 36.54], [3.41, 2.12, 36.36], [1.54, 0.52, 36.03], [0.57, 14.78, 36.05], [0.64, 1.85, 34.63], [3.46, 16.07, 34.39], [2.53, 2.37, 33.98], [1.57, 0.51, 33.86], [0.68, 15.76, 32.57], [0.65, 1.8, 32.41], [2.59, 0.18, 31.99], [2.56, 2.34, 31.83], [1.67, 1.47, 30.55], [0.69, 15.72, 30.38], [3.59, 2.0, 29.96], [2.6, 0.15, 29.81], [1.7, 15.36, 28.56], [1.7, 1.44, 28.35], [3.63, 15.9, 28.03], [3.62, 1.98, 27.7], [2.74, 1.09, 26.45], [1.7, 15.33, 26.44], [0.88, 1.69, 25.9], [3.64, 15.82, 25.92], [0.55, 4.07, 36.54], [0.57, 6.14, 36.36], [2.49, 4.54, 36.03], [1.52, 2.7, 36.05], [1.59, 5.88, 34.63], [0.61, 3.98, 34.39], [3.48, 6.4, 33.98], [2.52, 4.54, 33.86], [1.63, 3.67, 32.57], [1.6, 5.83, 32.41], [3.54, 4.2, 31.99], [3.51, 6.37, 31.83], [2.62, 5.5, 30.55], [1.64, 3.63, 30.38], [0.74, 6.03, 29.96], [3.56, 4.17, 29.81], [2.69, 3.29, 28.53], [2.64, 5.49, 28.37], [0.8, 3.84, 27.97], [0.75, 6.03, 27.74], [3.67, 5.15, 26.43], [2.71, 3.33, 26.36], [1.8, 5.69, 26.0], [0.84, 3.77, 25.86]], "largest_force_eV_per_A": 0.024}, "run_times": ["structure search with the learned potential PET-MAD and D3 (156 atoms): 225 s on 16 vCPUs (AMD EPYC).", "r²SCAN+rVV10 potentials and edges of a bulk crystal in our DFT code (2 atoms): 4 s on 16 vCPUs (AMD EPYC).", "HSE06 band edges of a bulk crystal in our DFT code (2 atoms): 9 s on 16 vCPUs (Intel Xeon).", "r²SCAN+rVV10 relaxation of a slab in our DFT code, 3 runs (60 to 156 atoms): 24 to 354 s each on 16 vCPUs (AMD EPYC).", "r²SCAN+rVV10 single point of a slab in our DFT code, 3 runs (60 to 156 atoms): 43 to 648 s each on 16 vCPUs (AMD EPYC, Intel Xeon)."]}